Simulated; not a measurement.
{"material": "P6/mmm TaB₂(10-11) on P2₁/c SrBiO₃(10-1)", "family": "metals on semiconductors and insulators", "design": {"substrate": "SrBiO3", "film": "TaB2", "fit": 1}, "method": "One abrupt interface between two stoichiometric slabs in vacuum, at 0 K, with the film strained to the substrate. Indices are on the axes of each space group's standard setting. Each crystal was relaxed beforehand in r²SCAN+rVV10 in VASP. The learned potential PET-MAD ranked its faces and endings, and with D3 chose the arrangement, and but for magnetic metals and some other magnets set the film's thinning and inner displacements and each slab's far face, which DFT holds as they are. r²SCAN+rVV10 in our DFT code (PAW, 480 eV, dipole correction) relaxed up to 6 Å on each side of the interface, and the same atoms of each slab alone, for up to three pairs of endings. The values are those of the pair with the highest work of separation less the cost of its two cuts, which is the potential's less what the bare slabs gain in DFT. Band edges are those of the unstrained bulk crystals in HSE06, plus any spin–orbit shift from r²SCAN in VASP, lined up by the atoms' potentials in each slab's middle, and followed to the interface along any field there.", "check_against_measurements": {"summary": "The barriers were compared with published measurements on 249 pairs, whatever face was measured and with a pair's two barriers related by its measured gap, and were 0.45 eV off for electrons and 0.53 for holes (root mean square), with the largest misses on wide gaps. Their differences between two substrates under one metal beat predicting none, though for electrons only narrowly without the gaps of over 5 eV, but those between two metals on one substrate didn't: they were 0.44 eV off against 0.38, though 70% of those measured at 0.2 eV or more had the right sign. The works were compared with those of 62 pairs, mostly from liquid drops on ceramics or glass and then raised by 28% (the median by which the solid metals' calculated surface energies exceed their liquids' measured surface tensions), and were 0.76 J/m² too high on average, most of all on nitrides, SiC and diamond, and their differences were worse than predicting none (1.04 against 0.54 J/m²). The dipole is unchecked. Where two metals' barriers were calculated to differ by 0.65 eV or more, the measured difference was typically a third of that, so a ranking of metals is the calculation's, and may not hold in real contacts. The 25 electron barriers that were calculated at 0.6 eV or less, with 1.5 eV or more for holes, were 0.5 eV too low on average. About a fifth of the library was added after this comparison: most of its magnets, ordered alloys and semimetals, every crystal of over 24 atoms, and those with Pr, Nd or a noble gas. Eleven electron barriers with those metals, seven of them Cr's, were then 0.77 eV off, or 0.43 without Cr on BN, which was 2.2 eV too low. Three more were stopped unfinished.", "properties": {"electron barrier": {"bar": "missed, with an error in a change of substrate of 0.63 eV, against a bar of 0.40 and 1.31 for predicting no change", "least_change_taken_as_resolved": "0.65 eV"}, "hole barrier": {"bar": "missed, with an error in a change of substrate of 0.80 eV, against a bar of 0.40 and 1.71 for predicting no change", "least_change_taken_as_resolved": "0.8 eV"}}, "failed": {"a barrier's change between two metals on one substrate": "an error of 0.44 eV, against a bar of 0.40 and 0.38 for predicting no change", "work of separation": "an error in a change of 1.04 J/m², against a bar of 0.45 and 0.54 for predicting no change"}}, "known_limit": "Against measurements of liquid metals on crystals with a gap, this method's works of separation did worse than predicting no change. They are those of ideal, clean faces, and can be many times the measured ones, above all on diamond, SiC and nitrides.", "warnings": ["Spin–orbit coupling may close or invert SrBiO₃'s gap, which these edges don't allow for, so they may be out by a few tenths of an eV.", "Nothing tests how far the two crystals would react in time, or whether this interface could be grown. Other faces, endings or oxygen contents can give very different values."], "caution": "Some of these results are doubtful; see the notes after them.", "substrate": {"formula": "SrBiO3", "space_group": "P2_1/c", "lattice_lengths_A": [5.937, 6.121, 10.35], "face": "(10-1)", "cells_in_the_ending": 1, "outer_planes_before_relaxing": "O₂, O at 0.6 Å, Sr₂Bi₂ at 1.3 Å, O at 1.9 Å", "on_the_relaxed_bare_face": "each element's outermost atom lies at a depth of 0.0 Å for O, 0.6 Å for Sr and 0.7 Å for Bi", "hse06_gap_eV": 1.09, "r2scan_rvv10_gap_without_spin_orbit_coupling_eV": 0.68, "spin_orbit_coupling_included": true, "bare_ionisation_energy_eV": 4.86, "bare_electron_affinity_eV": 3.77}, "film": {"formula": "TaB2", "space_group": "P6/mmm", "lattice_lengths_A": [3.082, 3.082, 3.31], "face": "(10-11)", "cells_in_the_ending": 1, "outer_planes_before_relaxing": "B, Ta at 0.3 Å, B at 0.7 Å, B at 2.1 Å", "on_the_relaxed_bare_face": "each element's outermost atom lies at a depth of 0.0 Å for B and 0.4 Å for Ta", "note": "The lattice lengths are the unstrained crystal's, and the bare levels the strained film's.", "bare_work_function_eV": 4.5}, "fit": "4 cells of TaB₂(10-11) on 1 of SrBiO₃(10-1), with [1-210] along [010], in 51.9 Å² and 152 atoms; the film is strained by −0.3% and −0.7% in the plane and +0.4% along its normal", "values": {"electron_barrier_eV": -0.26, "hole_barrier_eV": 1.35, "work_of_separation_J_per_m2": 2.9, "shortest_distance_across_A": 1.39, "interface_dipole_eV": 0.99}, "standard_errors": {"work_of_separation_J_per_m2": 0.01, "electron_barrier_eV": 0.27, "hole_barrier_eV": 0.27, "interface_dipole_eV": 0.28, "shortest_distance_across_A": 0.03}, "definitions": {"electron_barrier_eV": "The substrate's conduction edge less the Fermi level.", "hole_barrier_eV": "The Fermi level less the substrate's valence edge.", "work_of_separation_J_per_m2": "The energy to part the interface into two relaxed slabs, with the film still strained.", "shortest_distance_across_A": "The shortest distance between an atom of the substrate and one of the film.", "interface_dipole_eV": "How far joining raises the film's levels against the substrate's, from where a common vacuum level puts them.", "standard_errors": "Rough allowances for tied endings, a field in a slab, charge in r²SCAN's bands or a semimetal's gap on the k-mesh. They aren't statistical, and leave out the method's own error."}, "search": ["the learned potential PET-MAD, with D3's dispersion, relaxed 32 placings of 2 pairs of endings, and has a work of separation of 3.10 J/m² for this one", "SrBiO₃ ends, before relaxing and in one cell of its face, in O₂, O at 0.6 Å, Sr₂Bi₂ at 1.3 Å, O at 1.9 Å", "TaB₂ ends, before relaxing and in one cell of its face, in B, Ta at 0.3 Å, B at 0.7 Å, B at 2.1 Å"], "other_endings": ["in the same DFT with SrBiO₃ ending in O, O at 0.6 Å, O at 1.2 Å, Sr₂Bi₂ at 1.9 Å (the cut goes through a plane of O₂, and leaves it partly filled, with O), which ranks 0.02 J/m² behind: electron barrier −0.39 eV, hole barrier 1.48 eV, dipole +0.80 eV and work of separation 2.89 J/m², with a bare ionisation energy of 5.18 eV for SrBiO₃ and B–O nearest across (its joined cell's furthest atom, of O, moved 1.95 Å; less sure, for charge in r²SCAN's own bands, a negative barrier, a rearranged joined cell and the start of a reaction or of mixing)", "another pair of endings ties with the first, in this ranking or in the potential's alone, so its values could have come first"], "bonding": "shortest distance across 1.39 Å (B–O, the film's atom first); contacts within 1.17 times their covalent radii and 0.7 Å of both atoms' shortest: B–O 5.8 per nm² at 1.39–1.45 Å", "structure": {"cell_A": [[6.121, 0.0, 0.0], [0.0, 8.479, 0.0], [0.0, 0.0, 50.4]], "symbols": "O O O Sr Bi Bi Sr O O O O O O Sr Bi Bi Sr O O O O O O Sr Bi Bi Sr O O O O O O Sr Bi Bi Sr O O O O O O Sr Bi Bi Sr O O O O O O Sr Bi Bi Sr O O O O O O Sr Bi Bi Sr O O O O O O Sr Bi Bi Sr O O O B Ta B B Ta B B Ta B B Ta B B Ta B B Ta B B Ta B B Ta B B Ta B B Ta B B Ta B B Ta B B Ta B B Ta B B Ta B B Ta B B Ta B B Ta B B Ta B B Ta B B Ta B B Ta B B Ta B B Ta B", "substrate_atoms": 80, "positions_from_the_learned_potential_A": [[0.7, 8.38, 7.33], [0.89, 4.29, 7.49], [3.13, 2.19, 7.66], [5.74, 6.35, 8.18], [2.75, 4.16, 8.32], [2.61, 0.01, 8.04], [5.75, 2.08, 7.88], [3.15, 6.23, 8.4], [4.71, 3.96, 9.25], [4.91, 0.44, 9.54], [2.04, 3.9, 10.23], [1.91, 0.31, 10.06], [0.26, 6.44, 10.54], [3.41, 2.02, 11.09], [0.01, 8.47, 11.12], [6.11, 4.21, 11.14], [2.78, 6.35, 11.17], [5.94, 2.01, 11.76], [4.36, 7.99, 12.24], [4.23, 4.68, 12.39], [1.17, 8.04, 12.86], [1.3, 4.73, 13.0], [2.8, 2.22, 13.49], [5.81, 6.37, 14.03], [3.06, 4.24, 14.11], [3.06, 8.48, 14.11], [0.31, 2.11, 14.18], [3.32, 6.26, 14.72], [4.82, 3.75, 15.21], [4.95, 0.44, 15.36], [1.89, 3.8, 15.82], [1.76, 0.49, 15.97], [0.26, 6.46, 16.46], [3.37, 2.13, 17.0], [0.0, 8.48, 17.07], [0.0, 4.24, 17.07], [2.75, 6.35, 17.15], [5.87, 2.02, 17.69], [4.36, 7.99, 18.18], [4.23, 4.68, 18.32], [1.17, 8.04, 18.79], [1.3, 4.73, 18.94], [2.8, 2.22, 19.43], [5.81, 6.37, 19.96], [3.06, 4.24, 20.04], [3.06, 8.48, 20.04], [0.31, 2.11, 20.12], [3.32, 6.26, 20.66], [4.82, 3.75, 21.15], [4.95, 0.44, 21.29], [1.89, 3.8, 21.76], [1.76, 0.49, 21.9], [0.26, 6.46, 22.39], [3.37, 2.13, 22.93], [0.0, 8.48, 23.01], [0.0, 4.24, 23.01], [2.75, 6.35, 23.09], [5.87, 2.02, 23.63], [4.36, 7.99, 24.12], [4.23, 4.68, 24.26], [1.17, 8.04, 24.73], [1.2, 4.66, 25.07], [2.64, 2.13, 25.22], [5.8, 6.4, 25.85], [3.06, 4.24, 26.0], [3.05, 0.1, 25.86], [0.26, 2.16, 26.05], [3.42, 6.35, 26.5], [5.36, 3.56, 27.87], [4.88, 0.54, 27.53], [2.2, 4.32, 28.76], [1.77, 0.69, 27.95], [0.31, 6.55, 28.37], [3.47, 2.24, 28.97], [0.11, 0.1, 29.07], [0.25, 4.6, 29.35], [2.94, 6.7, 28.72], [5.23, 2.11, 31.05], [3.59, 0.06, 30.49], [3.72, 6.18, 31.08], [3.7, 7.92, 43.07], [2.17, 1.22, 42.66], [2.17, 7.27, 42.8], [2.17, 6.18, 41.02], [3.7, 7.99, 40.67], [3.7, 5.59, 40.34], [2.17, 0.21, 38.95], [2.17, 6.28, 38.61], [3.7, 8.13, 38.26], [3.7, 7.02, 36.87], [2.17, 0.38, 36.53], [2.17, 6.46, 36.18], [3.69, 1.1, 34.78], [3.7, 7.18, 34.45], [2.17, 0.52, 34.12], [2.14, 7.93, 32.66], [3.67, 1.25, 32.4], [3.71, 7.57, 31.49], [5.23, 3.68, 43.07], [3.7, 5.46, 42.66], [3.7, 3.03, 42.8], [3.7, 1.94, 41.02], [5.23, 3.75, 40.67], [5.23, 1.35, 40.34], [3.7, 4.45, 38.95], [3.7, 2.05, 38.61], [5.23, 3.89, 38.26], [5.23, 2.78, 36.87], [3.7, 4.62, 36.52], [3.7, 2.22, 36.18], [5.23, 5.33, 34.8], [5.23, 2.93, 34.45], [3.7, 4.77, 34.09], [3.69, 3.68, 32.63], [5.27, 5.51, 32.47], [5.24, 3.18, 32.03], [0.64, 7.92, 43.07], [5.23, 1.22, 42.66], [5.23, 7.27, 42.8], [5.23, 6.18, 41.02], [0.64, 7.99, 40.67], [0.64, 5.59, 40.34], [5.23, 0.21, 38.95], [5.23, 6.28, 38.61], [0.64, 8.13, 38.26], [0.64, 7.02, 36.87], [5.22, 0.38, 36.52], [5.23, 6.46, 36.19], [0.63, 1.1, 34.79], [0.63, 7.17, 34.46], [5.22, 0.53, 34.08], [5.25, 7.9, 32.64], [0.65, 1.29, 32.47], [0.65, 7.33, 32.03], [2.17, 3.68, 43.07], [0.64, 5.46, 42.66], [0.64, 3.03, 42.8], [0.64, 1.94, 41.02], [2.17, 3.75, 40.67], [2.17, 1.35, 40.34], [0.64, 4.45, 38.95], [0.64, 2.05, 38.61], [2.17, 3.89, 38.26], [2.17, 2.78, 36.87], [0.64, 4.62, 36.53], [0.64, 2.22, 36.18], [2.17, 5.33, 34.79], [2.17, 2.93, 34.45], [0.64, 4.75, 34.13], [0.67, 3.72, 32.59], [2.16, 5.52, 32.48], [2.18, 3.08, 32.02]], "relaxed_positions_A": [[0.7, 8.38, 7.33], [0.89, 4.29, 7.49], [3.13, 2.19, 7.66], [5.74, 6.35, 8.18], [2.75, 4.16, 8.32], [2.61, 0.01, 8.04], [5.75, 2.08, 7.88], [3.15, 6.23, 8.4], [4.71, 3.96, 9.25], [4.91, 0.44, 9.54], [2.04, 3.9, 10.23], [1.91, 0.31, 10.06], [0.26, 6.44, 10.54], [3.41, 2.02, 11.09], [0.01, 8.47, 11.12], [6.11, 4.21, 11.14], [2.78, 6.35, 11.17], [5.94, 2.01, 11.76], [4.36, 7.99, 12.24], [4.23, 4.68, 12.39], [1.17, 8.04, 12.86], [1.3, 4.73, 13.0], [2.8, 2.22, 13.49], [5.81, 6.37, 14.03], [3.06, 4.24, 14.11], [3.06, 8.48, 14.11], [0.31, 2.11, 14.18], [3.32, 6.26, 14.72], [4.82, 3.75, 15.21], [4.95, 0.44, 15.36], [1.89, 3.8, 15.82], [1.76, 0.49, 15.97], [0.26, 6.46, 16.46], [3.37, 2.13, 17.0], [0.0, 8.48, 17.07], [0.0, 4.24, 17.07], [2.75, 6.35, 17.15], [5.87, 2.02, 17.69], [4.36, 7.99, 18.18], [4.23, 4.68, 18.32], [1.17, 8.04, 18.79], [1.3, 4.73, 18.94], [2.8, 2.22, 19.43], [5.81, 6.37, 19.96], [3.06, 4.24, 20.04], [3.06, 8.48, 20.04], [0.31, 2.11, 20.12], [3.32, 6.26, 20.66], [4.82, 3.75, 21.15], [4.95, 0.44, 21.29], [1.89, 3.8, 21.76], [1.76, 0.49, 21.9], [0.26, 6.46, 22.39], [3.37, 2.13, 22.93], [0.0, 8.48, 23.01], [0.0, 4.24, 23.01], [2.75, 6.35, 23.09], [5.87, 2.02, 23.63], [4.36, 7.99, 24.12], [4.23, 4.68, 24.26], [1.17, 8.04, 24.73], [1.21, 4.67, 25.02], [2.68, 2.11, 25.21], [5.8, 6.38, 25.86], [3.05, 4.24, 26.0], [3.04, 0.09, 25.87], [0.26, 2.15, 26.04], [3.44, 6.34, 26.52], [5.34, 3.61, 27.77], [4.87, 0.56, 27.48], [2.16, 4.3, 28.72], [1.74, 0.73, 27.91], [0.33, 6.57, 28.35], [3.45, 2.23, 28.97], [0.08, 0.12, 29.04], [0.21, 4.59, 29.3], [2.92, 6.68, 28.75], [5.25, 2.11, 31.09], [3.6, 0.07, 30.43], [3.71, 6.22, 31.12], [3.7, 7.97, 43.12], [2.17, 1.27, 42.71], [2.17, 7.32, 42.85], [2.17, 6.23, 41.07], [3.7, 8.04, 40.72], [3.7, 5.64, 40.39], [2.17, 0.26, 39.0], [2.17, 6.33, 38.66], [3.7, 8.18, 38.31], [3.7, 7.06, 36.92], [2.17, 0.43, 36.59], [2.17, 6.5, 36.23], [3.7, 1.11, 34.83], [3.69, 7.19, 34.53], [2.17, 0.52, 34.17], [2.16, 7.97, 32.68], [3.69, 1.25, 32.44], [3.73, 7.63, 31.46], [5.23, 3.73, 43.12], [3.7, 5.51, 42.71], [3.7, 3.08, 42.85], [3.7, 1.99, 41.07], [5.23, 3.8, 40.72], [5.23, 1.4, 40.39], [3.7, 4.5, 39.0], [3.7, 2.09, 38.66], [5.23, 3.94, 38.31], [5.23, 2.83, 36.92], [3.7, 4.66, 36.58], [3.7, 2.26, 36.22], [5.23, 5.35, 34.84], [5.22, 2.95, 34.49], [3.7, 4.79, 34.12], [3.68, 3.69, 32.64], [5.24, 5.52, 32.52], [5.23, 3.22, 32.01], [0.64, 7.97, 43.12], [5.23, 1.27, 42.71], [5.23, 7.32, 42.85], [5.23, 6.23, 41.07], [0.64, 8.04, 40.72], [0.64, 5.64, 40.39], [5.23, 0.26, 39.0], [5.23, 6.33, 38.66], [0.64, 8.18, 38.31], [0.64, 7.06, 36.92], [5.23, 0.42, 36.58], [5.23, 6.5, 36.22], [0.63, 1.12, 34.83], [0.64, 7.19, 34.5], [5.21, 0.54, 34.11], [5.23, 7.92, 32.64], [0.64, 1.3, 32.51], [0.65, 7.36, 32.08], [2.17, 3.73, 43.12], [0.64, 5.51, 42.71], [0.64, 3.08, 42.85], [0.64, 1.99, 41.07], [2.17, 3.8, 40.72], [2.17, 1.4, 40.39], [0.64, 4.5, 39.0], [0.64, 2.09, 38.66], [2.17, 3.94, 38.31], [2.17, 2.83, 36.92], [0.64, 4.65, 36.59], [0.63, 2.26, 36.22], [2.17, 5.36, 34.84], [2.17, 2.93, 34.49], [0.64, 4.76, 34.18], [0.66, 3.76, 32.62], [2.16, 5.54, 32.52], [2.17, 3.1, 32.06]], "largest_force_eV_per_A": 0.062}, "notes_on_the_results": {"warnings": ["The Fermi level has reached r²SCAN's own conduction band, whose carriers hold it back, so the barriers are less sure. The edges are read just behind the relaxed atoms.", "A negative barrier's size isn't reliable, since the edges were corrected after the charge had settled, and the k-mesh misses the band's extremum. It means that there is little or no barrier, and that the other is about the gap.", "The joined cell has rearranged, moving an atom of O in SrBiO₃ by 1.9 Å, and another search could end elsewhere.", "The crystals have begun to react or mix, and the values include that. These atoms have lost at least half of their shortest bonds to their own crystal, and are bonded to the other: 3 O of SrBiO₃ (from Bi to B)."]}, "run_times": ["structure search with the learned potential PET-MAD and D3 (152 atoms): 460 s on 16 vCPUs (AMD EPYC).", "r²SCAN+rVV10 potentials and edges of a bulk crystal in our DFT code (20 atoms): 9 s on 16 vCPUs (AMD EPYC).", "HSE06 band edges of a bulk crystal in our DFT code (20 atoms): 9 s on 60 vCPUs (AMD EPYC).", "r²SCAN+rVV10 relaxation of a slab in our DFT code, 5 runs (72 to 152 atoms): 76 to 1,934 s each on 16 vCPUs (AMD EPYC, Intel Xeon).", "r²SCAN+rVV10 single point of a slab in our DFT code, 5 runs (72 to 152 atoms): 95 to 337 s each on 16 vCPUs (AMD EPYC, Intel Xeon)."]}